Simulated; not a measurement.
{"formula": "ZnInF5", "space_group": "C2/c", "property": "Bader charges", "method": {"name": "r²SCAN, with Bader's analysis of the density", "program": "our DFT code", "known_error": "In our tests on over 100 crystals, our DFT code's and VASP's mean charges of an element differed by 0.01 e in the median, and by about 0.3 e at most, in perchlorates, where our DFT code's match a calculation with all the electrons."}, "notes": ["A Bader charge is not an oxidation state: in a salt it's usually smaller, and in an alloy it also counts how the atoms share the space.", "Our own script averages the atoms' charges, and gives any maximum of the density on a bond between two like atoms of a non-metal or metalloid to those atoms.", "The remaining notes are on the crystal's structure and ground state.", "The gap of a halide in r²SCAN is typically 25 to 35% too narrow, by our tests."], "values": {"mean_charges_e": {"Zn": 1.55, "In": 2.23, "F": -0.76}, "mean_basin_volumes_Å3": {"Zn": 9.3, "In": 11.2, "F": 15.4}}, "structure": {"cell": {"a": 8.727, "b": 6.372, "c": 7.867, "beta": 116.87}, "sites": [["Zn", "4e", 0, 0.482, 0.25], ["In", "4a", 0, 0, 0], ["F", "4e", 0, 0.1262, 0.25], ["F", "8f", 0.0355, 0.3082, 0.9517], ["F", "8f", 0.2583, 0.0605, 0.6504]], "relaxed_in": "r²SCAN", "starting_structure": "a guess, made by putting other elements into a known structure and scaling its cell"}, "ground_state": {"method": "r²SCAN", "program": "our DFT code", "energy_above_hull_meV_per_atom": 62, "magnetic_order": "none"}, "run_times": {"this_property": ["Our DFT code, r²SCAN single point with Bader charges (14 atoms, 192 k-points): 23 s on 4 vCPUs (AMD EPYC)."]}}